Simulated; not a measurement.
{"fragment": "SiH", "formula": "SiH", "covered_by": "F*, about 14.6 a nm²", "face": "Ir(211)", "about": "Part of a network of reactions for the thermal atomic layer deposition of Ir on itself. The slab was cut from the crystal at rev-vdW-DF2's lattice (a = 3.859 Å), and is 8.5 Å thick, with its lowest 50% of atoms held. It has (111) terraces three atoms wide, between (100) steps. In rev-vdW-DF2's tests of this slab with Cl, CO and an adatom, a finer k-mesh than the energies' moved an energy of adsorption by up to 0.008 eV (0.4%), a wider cell (where the site was the same) by 0.009 eV (0.5%), and more held layers by 0.02 eV (1.2%), where the percentages are of those energies' mean size.", "method": "Plane-wave PAW DFT. rev-vdW-DF2 made the structures and vibrations, from starts that learned potentials proposed, and r²SCAN+rVV10, optB88-vdW and RPBE are single points on those structures. optB88-vdW is close kin to rev-vdW-DF2, so their agreement shows little. RPBE has no dispersion, so it binds large fragments too weakly, to the slab and to each other. A star marks what is adsorbed. Energies are electronic, with no zero-point energy unless they say so. PET-MAD ran with D3 dispersion.", "no_result": "In DFT no start left it on the surface with the layer and the slab whole, and with no bond to a spectator that would count here as another species. That doesn't show that it can't bind.", "run_times": ["a search for a fragment's layers with the learned potential PET-MAD (98 atoms): 3,313 s on 16 vCPUs (AMD EPYC).", "anneals by molecular dynamics, and relaxations with a learned potential, and not DFT (88 atoms): 56 s on one shared H100.", "relaxations with a learned potential, and not DFT, 2 runs (88 to 90 atoms): 1 s each on one shared H100.", "rev-vdW-DF2 relaxation of a slab, 6 runs (88 to 90 atoms): 73 to 732 s each on 16 vCPUs (AMD EPYC, Intel Xeon).", "rev-vdW-DF2 single point on a slab, with a search for lower electronic states, 2 runs (88 atoms): 56 to 441 s each on 16 vCPUs (AMD EPYC).", "a search for a fragment's poses with the learned potential PET-MAD (74 atoms): 234 s on 16 vCPUs (Intel Xeon).", "a search for a fragment's poses among spectators with the learned potential PET-MAD (90 atoms): 530 s on 16 vCPUs (AMD EPYC).", "r²SCAN+rVV10 single point on a slab, with a search for lower electronic states (88 atoms): 198 s on 16 vCPUs (AMD EPYC).", "optB88-vdW single point on a slab, with a search for lower electronic states (88 atoms): 119 s on 16 vCPUs (Intel Xeon).", "RPBE single point on a slab, with a search for lower electronic states (88 atoms): 63 s on 16 vCPUs (AMD EPYC)."]}